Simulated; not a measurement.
{"property": "nucleation of a metal on a surface: a small cluster, flat against heaped", "metal": "W", "atoms": 6, "substrate": "bare monoclinic HfO₂(-111)", "series": ["W clusters on bare monoclinic HfO₂(-111), by the number of atoms", "Clusters of 6 atoms on bare monoclinic HfO₂(-111), by the metal", "Clusters of 6 W atoms, by the substrate"], "slab": "The slab was cut from the bulk crystal, with 3 trilayers, of which the lowest is held. Its back is bare and relaxed. Its cell has 108 atoms.", "method": "Plane-wave PAW DFT, with a dipole correction, a 2×2 k-mesh and 0.03 eV of Gaussian smearing, from which the energies are extrapolated to none. r²SCAN+rVV10 (cutoff 570 eV) chose the structures. PBEsol (510 eV) and rev-vdW-DF2 (510 eV) relaxed those again wherever they give a value, with no wider search. All are on r²SCAN+rVV10's lattice. HSE06+D3(BJ) (510 eV) gives single points on r²SCAN+rVV10's structures. In the DFT code each final energy had a search for lower electronic states with collinear spins, which doesn't try every magnetic order. There is no spin–orbit, zero-point or thermal term, and no vibrations were calculated. The free atom is in each method's lowest state, which needn't be the real atom's.", "search": "The learned potentials PET-MAD-S v1.6.0 and PET-OMat-S v1.0.0 (with D3) and a third one relaxed 490 random, grown and altered starts, and any that split or came within 4.3 Å of its periodic image was dropped. r²SCAN+rVV10 at 450 eV on a 1×1 k-mesh shifted off Γ began to relax 25 of their low structures, and went on with 7, of which 3 had the full settings. A potential also chose some of the relaxations' steps, but every structure here ends on DFT's own forces (at most 0.06 eV/Å, or 0.08 in the other relaxed methods).", "definitions": "A cluster is heaped if an atom sits on top of others, or stands over 1.2 Å above one and clearly further from the slab, so an upright one counts. Any other is called flat, and can be tilted, puckered or even three-dimensional. Either may be a saddle. One under which a bond of the slab has parted counts apart, as reacted. Reactions, alloying and defects weren't searched for. But for their difference, the energies are of the lower of flat and heaped, and a positive binding is a gain.", "known_errors": "This method missed our own marks against measurements. In r²SCAN+rVV10, dimers' binding on metals had a median error of 47% (0.09 eV; always guessing the measured median gives 34%), too strong in 6 of 14, with the right sign in 10 of 11 changes over 0.1 eV. Lone atoms' binding, nearly all on metals, had a median error of 26% (0.53 eV; always guessing the measured median gives 15%), too strong in 21 of 26, with the right sign in 48 of 62 changes over 0.1 eV. Whether the flat cluster of six is the lower gave the observed wetting in 50 of 59 pairs, and wrongly said 'wets' in 9 and 'does not wet' in 0, while guessing that metals alone are wetted gets 50. No nitride, silica or passivated face was among these. A search of twice the effort from another seed, on 25 random pairs of this sort, ended over 0.1 eV lower for 8 of 129 structures and as much higher for 1 (by at most 1.2 eV, or 11% of that one's binding against free atoms). It found 6 forms that the first hadn't, and missed 3. With a denser mesh (and a metal one layer thicker) or a wider sheet, the binding per atom of 12 clusters of four against free atoms moved by at most 0.09 eV (2%). Heaped less flat moved by at most 0.11 eV (10% of its mean size), but for one case whose new search missed the lowest heap, by 2.0 eV.", "doubts": ["Some of these results are doubtful; see the notes after them."], "energies_eV": {"heaped less flat, for the whole cluster (positive if flat is lower)": {"r²SCAN+rVV10": -1.36, "PBEsol": -1.51, "rev-vdW-DF2": -1.38, "HSE06+D3(BJ)": -0.9}, "binding per atom, against lone adatoms": {"r²SCAN+rVV10": 3.17, "PBEsol": 3.52, "rev-vdW-DF2": 3.4, "HSE06+D3(BJ)": 3.08}, "binding of the last atom, against a lone adatom": {"r²SCAN+rVV10": 3.91, "PBEsol": 4.29, "rev-vdW-DF2": 4.03}, "energy per atom over the bulk metal": {"r²SCAN+rVV10": 2.91, "PBEsol": 2.81, "rev-vdW-DF2": 2.7}, "binding per atom, against free atoms": {"r²SCAN+rVV10": 5.44, "PBEsol": 6.33, "rev-vdW-DF2": 6.03, "HSE06+D3(BJ)": 5.28}, "binding against two clusters, of 4 and 2 atoms": {"r²SCAN+rVV10": 4.52, "PBEsol": 4.88, "rev-vdW-DF2": 4.52, "HSE06+D3(BJ)": 4.19}, "binding against two clusters, of 3 and 3 atoms": {"r²SCAN+rVV10": 4.97, "PBEsol": 5.56, "rev-vdW-DF2": 5.22}}, "agreement_on_the_sign": {"heaped less flat, for the whole cluster (positive if flat is lower)": "all 4 methods agree", "binding per atom, against lone adatoms": "all 4 methods agree"}, "structures_in_r²SCAN+rVV10": {"surface_cell_ang": [[11.87, 0.0], [-4.94, 11.03]], "flat": {"shape": "planar", "raised_atoms": 0, "distances_between_neighbours_ang": [2.3, 2.31, 2.39, 2.48, 2.48, 2.5, 2.66, 2.8, 2.81], "each_atom's_nearest_in_the_slab_ang": ["O 2.08", "O 2.14", "O 2.20", "O 2.12", "O 1.99", "O 1.97"], "heights_over_the_clean_slab's_highest_atom_but_H_ang": [1.08, 1.05, 1.47, 1.49, 1.32, 1.85], "largest_move_of_a_slab_atom_but_H_ang": 0.74, "bader_charge_e": 0.98, "atoms'_Hirshfeld_moments_muB": [0.2, 0.0, 0.8, 0.9, -0.5, 0.3], "moment_of_the_cell_muB": 2.0, "highest_filled_and_lowest_empty_level_on_the_mesh_from_the_vacuum_eV": [-4.13, -3.49], "binding_within_the_cluster_lifted_off_and_frozen_eV": 20.88, "binding_of_that_frozen_cluster_to_the_slab_eV": 10.41, "distance_to_its_periodic_image_ang": 7.8, "atoms_from_its_middle_ang": ["W 1.64 -0.86 -0.29", "W -0.55 0.36 -0.33", "W -2.44 -1.20 0.09", "W 1.95 1.57 0.11", "W -0.50 -2.43 -0.05", "W -0.10 2.56 0.47"], "nearest_slab_atoms_ang": ["O -0.37 3.45 -1.26", "O -0.80 -3.91 -1.35", "O 2.83 -1.55 -1.85", "O 2.64 2.52 -1.64", "O -0.61 0.88 -2.40", "O -3.71 -1.30 -1.70", "Hf 0.53 -1.02 -2.73", "Hf -2.59 0.29 -2.55", "Hf -2.54 -3.11 -2.28", "Hf 3.74 0.48 -2.16", "O -1.45 -1.57 -3.01", "Hf 0.78 2.44 -2.78"]}, "heaped": {"shape": "three-dimensional", "raised_atoms": 2, "distances_between_neighbours_ang": [2.33, 2.39, 2.45, 2.47, 2.47, 2.48, 2.49, 2.6, 2.69, 2.78, 2.97, 2.97], "each_atom's_nearest_in_the_slab_ang": ["O 4.33", "O 4.34", "O 2.08", "O 2.19, O 2.28", "O 2.20, O 2.30", "O 2.11"], "heights_over_the_clean_slab's_highest_atom_but_H_ang": [2.96, 3.41, 1.16, 0.76, 0.91, 1.44], "largest_move_of_a_slab_atom_but_H_ang": 0.39, "bader_charge_e": 0.91, "atoms'_Hirshfeld_moments_muB": [0.2, 0.3, 0.4, 0.3, 0.1, 0.3], "moment_of_the_cell_muB": 2.0, "highest_filled_and_lowest_empty_level_on_the_mesh_from_the_vacuum_eV": [-3.52, -3.09], "binding_within_the_cluster_lifted_off_and_frozen_eV": 23.57, "binding_of_that_frozen_cluster_to_the_slab_eV": 9.09, "distance_to_its_periodic_image_ang": 9.1, "atoms_from_its_middle_ang": ["W -0.93 -0.06 1.19", "W 1.35 0.02 1.64", "W 1.01 -0.92 -0.62", "W -1.17 1.06 -1.01", "W -1.34 -1.62 -0.86", "W 1.08 1.52 -0.33"], "nearest_slab_atoms_ang": ["O 1.94 -1.42 -2.41", "O 1.76 2.73 -1.92", "O -1.43 3.12 -1.71", "O -1.82 -3.61 -1.66", "O -1.48 0.98 -3.27", "O -2.20 -1.45 -2.99", "Hf -0.20 -0.80 -3.21", "Hf -0.10 2.56 -3.24", "Hf 2.92 0.62 -2.59", "Hf -3.44 0.31 -2.92", "Hf -3.51 -3.07 -2.73"]}}, "states_in_HSE06+D3(BJ)": {"flat": {"moment_of_the_cell_muB": 2.0, "highest_filled_and_lowest_empty_level_on_the_mesh_from_the_vacuum_eV": [-4.21, -3.21]}, "heaped": {"moment_of_the_cell_muB": 2.0, "highest_filled_and_lowest_empty_level_on_the_mesh_from_the_vacuum_eV": [-3.53, -2.76]}, "clean slab": {"band_edges_from_the_vacuum_on_a_2x2_mesh_through_Gamma_eV": [-7.52, -1.91]}, "D3's_part_of_heaped_less_flat_which_can_jump_with_coordination_eV": 0.66}, "lone_adatom": {"binding_against_the_free_atom_eV": {"r²SCAN+rVV10": 2.27, "PBEsol": 2.81, "rev-vdW-DF2": 2.63, "HSE06+D3(BJ)": 2.2}, "in_r²SCAN+rVV10": {"each_atom's_nearest_in_the_slab_ang": ["O 1.96, O 2.10"], "heights_over_the_clean_slab's_highest_atom_but_H_ang": [0.57], "largest_move_of_a_slab_atom_but_H_ang": 0.41, "bader_charge_e": 0.36, "atoms'_Hirshfeld_moments_muB": [1.6], "moment_of_the_cell_muB": 2.0, "highest_filled_and_lowest_empty_level_on_the_mesh_from_the_vacuum_eV": [-4.25, -3.09]}}, "free_atom's_unpaired_electrons": {"r²SCAN+rVV10": 6.0, "PBEsol": 6.0, "rev-vdW-DF2": 6.0, "HSE06+D3(BJ)": 6.0}, "bulk_metal_cohesive_energy_eV": {"r²SCAN+rVV10": 8.35, "PBEsol": 9.14, "rev-vdW-DF2": 8.73}, "clean_slab_in_r²SCAN+rVV10": {"band_edges_from_the_vacuum_on_a_2x2_mesh_through_Gamma_eV": [-6.84, -2.35]}, "other_runs": "Those of the lone adatom, the clean slab and the other references are in this pair's record of two atoms, and each smaller cluster's in its own.", "notes_on_the_results": {"doubts": ["With 1, 2, 3 and 5 W a reacted structure lies lower in r²SCAN+rVV10, so the intact ones that the energies use are only metastable.", "The program questioned the state or energy of the heaped cluster in rev-vdW-DF2 (unconfirmed_state) and the heaped cluster in HSE06+D3(BJ) (unconfirmed_state)."]}, "run_times": ["relaxations with a learned potential, and not DFT, 5 runs (114 atoms): 2 to 14 s each on one shared H100.", "search for a cluster's structures on the learned potential PET-MAD-S v1.6.0 (114 atoms): 606 s on 8 vCPUs (Intel Xeon).", "search for a cluster's structures on the learned potential PET-OMat-S v1.0.0 (114 atoms): 854 s on 8 vCPUs (AMD EPYC).", "r²SCAN+rVV10 points of a first look at a cluster, in the DFT code, 13 runs (114 atoms): 619 to 1,383 s each on 8 vCPUs (AMD EPYC, Intel Xeon).", "r²SCAN+rVV10 points of a first look at a cluster (first steps chosen on PET-OMat-S v1.0.0, corrected to them), in the DFT code, 6 runs (114 atoms): 751 to 1,219 s each on 8 vCPUs (AMD EPYC).", "r²SCAN+rVV10 points of a first look at a cluster (first steps chosen on PET-MAD-S v1.6.0, corrected to them), in the DFT code, 5 runs (114 atoms): 829 to 1,290 s each on 8 vCPUs (AMD EPYC).", "r²SCAN+rVV10 points of a first look at a cluster (first steps chosen on PET-MAD-S v1.6.0, corrected to them), in the DFT code (114 atoms): 626 s on 16 vCPUs (AMD EPYC).", "r²SCAN+rVV10 points that relax a cluster (first steps chosen on PET-OMat-S v1.0.0, corrected to them), in the DFT code (114 atoms): 686 s on 8 vCPUs (AMD EPYC).", "r²SCAN+rVV10 points that relax a cluster (first steps chosen on PET-MAD-S v1.6.0, corrected to them), in the DFT code (114 atoms): 1,821 s on 8 vCPUs (AMD EPYC).", "r²SCAN+rVV10 points that relax a cluster, in the DFT code, 5 runs (114 atoms): 213 to 1,004 s each on 8 vCPUs (AMD EPYC).", "r²SCAN+rVV10 points that relax a cluster, with the search for lower states (first steps chosen on PET-OMat-S v1.0.0, corrected to them), in the DFT code (114 atoms): 2,150 s on 16 vCPUs (AMD EPYC).", "r²SCAN+rVV10 points that relax a cluster, with the search for lower states, in the DFT code, 2 runs (114 atoms): 1,221 to 2,699 s each on 16 vCPUs (AMD EPYC, Intel Xeon 6975P-C).", "PBEsol points that relax a cluster, with the search for lower states (first steps chosen on PET-OMat-S v1.0.0, corrected to them), in the DFT code (114 atoms): 2,267 s on 16 vCPUs (AMD EPYC).", "rev-vdW-DF2 points that relax a cluster, with the search for lower states (first steps chosen on PET-OMat-S v1.0.0, corrected to them), in the DFT code (114 atoms): 2,636 s on 16 vCPUs (AMD EPYC).", "HSE06+D3(BJ) single point of a cluster on its slab, with the search for lower states, in the DFT code (114 atoms): 132 s on one H200.", "r²SCAN+rVV10 single points of a cluster lifted off its slab, with the search for lower states, in the DFT code, 2 runs (6 atoms): 430 to 1,547 s each on 8 vCPUs (AMD EPYC, Intel Xeon).", "PBEsol points that relax a cluster, with the search for lower states, in the DFT code (114 atoms): 966 s on 16 vCPUs (AMD EPYC).", "rev-vdW-DF2 points that relax a cluster, with the search for lower states, in the DFT code (114 atoms): 1,852 s on 16 vCPUs (Intel Xeon 6975P-C).", "HSE06+D3(BJ) single point, with no result as it ran out of memory: 9,570 s on 32 vCPUs (AMD EPYC 9755).", "HSE06+D3(BJ) single point of a cluster on its slab, with the search for lower states, in the DFT code (114 atoms): 9,479 s on 60 vCPUs (Intel Xeon)."]}